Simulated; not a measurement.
{"reaction": "IrCl(CO)3 + N2H4 → Ir(NH2NH)(CO)3 + HCl", "what": "Protolysis in the gas: the NH2NH of N2H4 takes the place of Cl on Ir, and that leaves with its H.", "about": "One reaction of two uncharged molecules in the gas. The first is a precursor for atomic layer or chemical vapour deposition, a fragment of one or the product of its earlier exchanges, and the other a co-reactant, etchant, by-product or radical that it may meet. Such reactions run where doses overlap, and are only analogues of those on a surface. The reaction was listed by rule, so the same pair may react faster in another way, and its molecules may never have been made. Each is taken as a monomer, though some, such as BH3 and many of Al's, dimerise. Formulas show which atoms are joined, and no multiple bonds.", "method": {"program": "PySCF 2.15.1, in Gaussian basis sets with density fitting. Elements beyond Kr have scalar-relativistic core potentials, and lighter ones no relativity.", "search": "The learned potential OrbMol-v2 searched each molecule's shapes, conformers and spins. It sought the path from random guesses with the bonds half made, and by drawing the free molecules together, and followed each saddle down on both sides. Isomers of one complex are taken to interconvert freely.", "structures": "The lowest few forms of each molecule and the lowest path's saddles were relaxed in ωB97X-D3(BJ), in def2-TZVP with def2-SVP on C and H. So were that path's intermediates, and the reactants' complex and the deepest one where the potential binds them by over 34 kJ/mol, in one whole spin. That functional also gave the harmonic vibrations (by finite differences), the dipoles, the Mayer bond orders and the Hirshfeld charges, whose free atoms are spherical, spin-restricted Hartree–Fock ones.", "energies": "Single points on those structures in def2-TZVPD, with no counterpoise correction. ωB97M-V is the main method, and each molecule has the spin that is lowest in it. Open shells are unrestricted, and so is a singlet saddle, pair's complex or molecule with a partly filled d shell, where ωB97X-D3(BJ) finds that lower. Those states were tested for stability only in that functional, from which the others start. The d⁰ molecules of Cr, Ru and Os were tested too, unless a doubt says otherwise, but are taken as open shells only where all four functionals prefer that by 8 kJ/mol or more, since exact exchange favours it. Other singlet molecules are restricted and untested. r²SCAN has no exact exchange, and usually puts barriers too low. Spin–orbit coupling is left out, but for the levels of free O, OH and halogen atoms, which are from separate first-order PBE0 runs in our DFT code.", "CCSD(T)": "On restricted Hartree–Fock orbitals with a frozen core, in def2-TZVPP, plus MP2's change on going to def2-QZVPP. It isn't extrapolated to a complete basis. Transition metals' outer s and p shells, and the d shells of Ga to Br and In to I, are correlated in these valence bases with no counterpoise correction, which overbinds their saddles and complexes (by up to 26 kJ/mol, or 39%, in a few tests in MP2).", "thermal_terms": "Ideal gases at 1 bar, of rigid rotors with unscaled harmonic vibrations, each in one conformer. The entropy of modes under about 100 cm⁻¹ is damped by Grimme's formula. All the methods share these terms.", "rates": "Transition-state theory from the free reactants over each saddle, with Eckart's tunnelling. That is in series with their meeting, as hard spheres 5 Å across, and with the products' parting, by detailed balance with such a meeting (or for a single product, with its falling apart at kT/h). They're forward rates, in the limit of high pressure, with any complex in a steady state. An error of 10 kJ/mol changes one eightfold at 300 °C. The shared entropies' error can be tenfold too, and isn't in the spread."}, "known_errors": ["Against measurements on small molecules, ωB97M-V missed three of our five marks. Its reaction enthalpies are off by 7 kJ/mol on average (8%) in 27 cases with no transition metal, which passed, and by 20 (24%) in 14 with one, which missed. Its 16 rates of abstraction are off threefold on average, which passed. Its 12 other rates are off twentyfold, and their changes between like cases by 106%, which missed. The worst are its only two of transition metals: Ti(NMe2)4 with NH3 is ten million times too slow, for no known reason, and Fe(CO)4 with H2, which changes spin, 20,000 times too fast. Its 20 activation energies are off by 7 kJ/mol (42%), which missed. In that order CCSD(T), which lacks that Ti case, is off by 6%, 16%, elevenfold, eightfold and 21%. Four more cases have no calculated rate. Nearly all the rates are of silanes and germanes, and none is of Mo, W, Ru, Rh or Ir, nor of an exchange between centres, a silylation, an addition to an oxo or a transfer of O.", "In 47 random cases with a rate, most of them small, a separate search from other random starts gave one over ten times higher in 1 (2%), by 300,000 times, and over ten times lower in 2.", "DFT refines only the potential's lowest saddle for a stage, unless that fails. "], "molecules": {"IrCl(CO)3": {"spin": "singlet", "reacting_bonds": ["Ir–Cl 2.33 Å, order 0.75"], "charges_e": ["Ir -0.00"], "dipole_D": 2.78, "symmetry_number": 2}, "N2H4": {"spin": "singlet", "reacting_bonds": ["H–N 1.02 Å, order 0.99"], "dipole_D": 2.04, "symmetry_number": 2}, "Ir(NH2NH)(CO)3": {"spin": "singlet", "reacting_bonds": ["Ir–N 1.97 Å, order 0.82"], "charges_e": ["Ir +0.01"], "dipole_D": 2.34, "symmetry_number": 1}, "HCl": {"spin": "singlet", "reacting_bonds": ["H–Cl 1.28 Å, order 0.99"], "dipole_D": 1.26, "symmetry_number": 1}}, "reaction_enthalpy_at_298_K_kJ_mol": {"ωB97M-V": 84.3, "PW6B95-D3(BJ)": 83.0, "PBE0-D3(BJ)": 78.4, "r²SCAN-D4": 68.7, "CCSD(T)": 75.9, "range": "15.6 kJ/mol, 20% of their mean size", "signs": "agree"}, "of_which_zero_point_kJ_mol": -11.8, "reaction_entropy_at_298_K_J_mol_K": -14.2, "ωB97M-V_reaction_free_energy_at_1_bar_kJ_mol": {"100 °C": 89.6, "200 °C": 90.7, "300 °C": 91.6, "400 °C": 92.3}, "paths": [{"whole_spin": "singlet", "tries": 72, "path": "The lowest found. A lower one may exist.", "stages": [{"no_barrier": "On the potential the free products can fall together into the reactants' complex with no barrier. ωB97X-D3(BJ) single points at 21 places on that approach, from +3 to -135 kJ/mol over those molecules in their lowest spins, show none over 4 kJ/mol, though one between two of them wouldn't show, and that functional and basis tend to bind more than ωB97M-V does."}], "lowest_complexes_found": [{"what": "the reactants' complex", "enthalpy_over_the_free_reactants_at_298_K_kJ_mol": {"ωB97M-V": -29.4, "PW6B95-D3(BJ)": -22.5, "PBE0-D3(BJ)": -34.2, "r²SCAN-D4": -41.4, "range": "18.9 kJ/mol, 59% of their mean size", "signs": "agree"}, "entropy_at_298_K_J_mol_K": -155.8, "parting": ["Ir–Cl 2.38 Å, order 0.66", "H–N 1.02 Å, order 0.98"], "forming": ["Ir–N 2.38 Å, order 0.18; summed over that group's 2 donor atoms, 0.21", "H–Cl 2.45 Å, order 0.06"], "charge_on_the_first_reactants_atoms_e": -0.17}]}], "rates": {"no_saddle": "The methods enter only by the reaction's free energy, so their agreement says nothing of the rate's error.", "°C": [100, 200, 300, 400], "log10_rate_constant_cm3_per_molecule_and_s": {"ωB97M-V": [-21.9, -19.4, -17.7, -16.4], "PW6B95-D3(BJ)": [-21.8, -19.2, -17.5, -16.3], "PBE0-D3(BJ)": [-21.1, -18.7, -17.1, -16.0], "r²SCAN-D4": [-19.8, -17.7, -16.2, -15.2], "CCSD(T)": [-20.8, -18.4, -16.9, -15.8], "range": [2.1, 1.7, 1.5, 1.2]}, "ωB97M-V_log10_chance_per_collision": [-12.6, -10.0, -8.4, -7.2], "ωB97M-V_limited_at_300_°C_by": "the products' parting, so this is only a ceiling, and the need to line up can make the real rate far lower"}, "run_times": ["search over shapes, conformers and spins, with the learned potential OrbMol-v2, 4 runs (2 to 12 atoms): 10 to 79 s each on 4 vCPUs (AMD EPYC).", "ωB97X-D3(BJ) relaxations and vibrations, and single points in four functionals, in PySCF (8 atoms): 3,676 s on 16 vCPUs (Intel Xeon).", "ωB97X-D3(BJ) relaxations and vibrations, and single points in four functionals, in PySCF, 2 runs (2 to 6 atoms): 8 to 35 s each on 4 vCPUs (AMD EPYC).", "ωB97X-D3(BJ) relaxations and vibrations, and single points in four functionals, in PySCF (12 atoms): 1,243 s on 8 vCPUs (AMD EPYC).", "search for a reaction's path, with the learned potential OrbMol-v2 (14 atoms): 472 s on 16 vCPUs (AMD EPYC).", "ωB97X-D3(BJ) single points along a path, in PySCF (14 atoms): 485 s on 16 vCPUs (AMD EPYC).", "ωB97X-D3(BJ) relaxation of a complex, its vibrations, and single points in four functionals, in PySCF (14 atoms): 1,005 s on 16 vCPUs (AMD EPYC).", "CCSD(T) in a triple-zeta basis, and MP2 in that and a quadruple-zeta one, in PySCF, 2 runs (8 to 12 atoms): 1,254 to 3,729 s each on 16 vCPUs (AMD EPYC).", "CCSD(T) in a triple-zeta basis, and MP2 in that and a quadruple-zeta one, in PySCF, 2 runs (2 to 6 atoms): 4 to 22 s each on 4 vCPUs (AMD EPYC)."]}